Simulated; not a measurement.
{"formula": "CsMgSbS3", "space_group": "P2_1/m", "property": "band gap", "method": {"name": "HSE06, without phonons or spin–orbit coupling, but for the values that name the coupling", "program": "dft", "known_error": "In our tests on 150 semiconductors to which it gave 1 to 4 eV, HSE06 missed the measured gap by 0.3 eV on average, and was up to about 1 eV too narrow in ionic ones."}, "notes": ["HSE06's band edges were sought on its k-mesh, at points where the ground state's bands lie at or near their edges, and where its own levels pointed to a narrower gap. So a place that symmetry doesn't fix is usually taken from those bands, and is only rough.", "The change that spin–orbit coupling makes to the gap is from HSE06 made self-consistent with it.", "In our tests on 16 gaps under 4 eV, HSE06 with the coupling was 0.2 eV narrower than measured on average, and it can be 1 eV narrower in an ionic crystal.", "Coordinates of k are in the reciprocal axes of the conventional cell."], "structure": {"cell": {"a": 9.494, "b": 4.069, "c": 10.014, "beta": 106.19}, "sites": [["Cs", "2e", 0.1803, 0.25, 0.2189], ["Sb", "2e", 0.6494, 0.25, 0.1338], ["Mg", "2e", 0.0984, 0.25, 0.6024], ["S", "2e", 0.1574, 0.25, 0.8584], ["S", "2e", 0.5671, 0.25, 0.8802], ["S", "2e", 0.829, 0.25, 0.4934]], "relaxed_in": "r²SCAN+rVV10", "starting_structure": "a guess, made by putting other elements into a known structure and scaling its cell"}, "values": {"band_gap_eV": 2.32, "gap_type": "indirect", "valence_top_at": "near k = (0, 0.23, 0.06)", "conduction_bottom_at": "zone-boundary point k = (0.5, 0, 0)", "least_direct_gap_eV": 2.56, "least_direct_gap_at": "zone-boundary point k = (0.5, 0, 0)", "band_gap_with_spin_orbit_eV": 2.26, "least_direct_gap_with_spin_orbit_eV": 2.5}, "ground_state": {"method": "r²SCAN+rVV10", "program": "dft", "energy_above_hull_meV_per_atom": 83, "band_gap_eV": 1.88, "band_gap_with_spin_orbit_eV": 1.82, "magnetic_order": "none"}, "run_times": {"this_property": ["HSE06 single point with band energies, 2 runs (12 atoms): 15 s (12 k-points, bands at 2 k-points) and 26 s (30 k-points, bands at 7 k-points) on 16 vCPUs (Intel Xeon).", "HSE06+SOC single point with band energies (12 atoms, 12 k-points, bands at 2 k-points): 89 s on 16 vCPUs (Intel Xeon).", "Together these used 35 vCPU-minutes."]}}